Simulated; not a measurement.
{"formula": "Ca9CdO10", "space_group": "C2/m", "property": "band gap", "method": {"name": "HSE06, without phonons or spin–orbit coupling, but for the values that name the coupling", "program": "dft", "known_error": "In our tests on crystals other than halides to which it gave 4 to 6 eV, HSE06 missed 14 measured band gaps by 0.4 eV on average, nearly always too narrow, and 28 edges of absorption by as much, either way."}, "notes": ["Whether the gap is direct is left open, since the calculated cell is nearly 10 copies of a smaller one, whose bands it folds together."], "values": {"band_gap_eV": 5.09, "gap_type": null, "least_direct_gap_eV": null, "band_gap_with_spin_orbit_eV": 5.08}, "structure": {"cell": {"a": 5.859, "b": 16.909, "c": 5.859, "beta": 109.48}, "sites": [["Ca", "2a", 0, 0, 0], ["Ca", "4g", 0, 0.2006, 0], ["Ca", "4g", 0, 0.4008, 0], ["Ca", "4h", 0, 0.0994, 0.5], ["Ca", "4h", 0, 0.301, 0.5], ["Cd", "2d", 0, 0.5, 0.5], ["O", "4i", 0.2477, 0, 0.7522], ["O", "8j", 0.2481, 0.1006, 0.248], ["O", "8j", 0.2501, 0.1998, 0.75]], "relaxed_in": "r²SCAN", "starting_structure": "a guess, made by putting other elements into another crystal's structure, and relaxing or resizing it with learned potentials"}, "ground_state": {"method": "r²SCAN", "program": "dft", "energy_above_hull_meV_per_atom": 0, "band_gap_eV": 4.19, "magnetic_order": "none"}, "notes_on_the_results": {"notes": ["The gap with spin–orbit coupling is HSE06's, less the 0.01 eV that the coupling takes from the gap in r²SCAN on this structure."]}, "run_times": {"this_property": ["HSE06 single point with band energies (20 atoms, 24 k-points, bands at 5 k-points): 19 s on 16 vCPUs (AMD EPYC).", "r²SCAN+SOC single point with band energies (20 atoms, 40 k-points, with a search for the band edges over many further k-points): 51 s on 16 vCPUs (Intel Xeon).", "Together these used 19 vCPU-minutes.", "Of these, the runs added for a study of the band edges with spin–orbit coupling (methods run: r²SCAN+SOC) used 14 vCPU-minutes.", "A calculation may also rest on runs that weren't added for it."]}}